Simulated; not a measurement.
{"material": "P4mm PbTiO₃(210) on Fm-3m GeTe(100)", "family": "junctions of semiconductors and insulators", "design": {"substrate": "GeTe Fm-3m", "film": "PbTiO3", "fit": 1}, "method": "One abrupt interface between two stoichiometric slabs in vacuum, at 0 K, with the film strained to the substrate. Indices are on the axes of each space group's standard setting. Each crystal was relaxed beforehand in r²SCAN+rVV10 in VASP. The learned potential PET-MAD ranked its faces and endings, and with D3 chose the arrangement, and but for magnetic metals and some other magnets set the film's thinning and inner displacements and each slab's far face, which DFT holds as they are. r²SCAN+rVV10 in our DFT code (PAW, 480 eV, dipole correction) relaxed up to 6 Å on each side of the interface, and the same atoms of each slab alone, for up to three pairs of endings. The values are those of the pair with the highest work of separation less the cost of its two cuts, which is the potential's less what the bare slabs gain in DFT. Band edges are those of the unstrained bulk crystals in HSE06, plus any spin–orbit shift from r²SCAN in VASP, lined up by the atoms' potentials in each slab's middle, and followed to the interface along any field there.", "check_against_measurements": {"summary": "The valence offsets were compared with published measurements on 103 pairs, whatever face was measured, and the conduction offsets on 40, many of them derived from measured gaps. They were 0.91 and 0.93 eV off (root mean square). Half of the valence offsets were within 0.38 eV, but 19 missed by over 1 eV, and the worst by 3.9 eV. Sorted afterwards, those with a face that is said to be made neutral by a partly filled plane, or with a warning of a field, did no better than predicting no change, and those with a gap of over 6 eV were about 1.2 eV off. The work and the dipole are unchecked. About a fifth of the library was added after this comparison: most of its magnets, ordered alloys and semimetals, every crystal of over 24 atoms, and those with Pr, Nd or a noble gas.", "properties": {"valence offset": {"bar": "missed, with a mean error in a change of 0.92 eV, against a bar of 0.35 and 1.76 for predicting no change", "least_change_taken_as_resolved": "0.95 eV"}, "conduction offset": {"bar": "missed, with a mean error in a change of 0.70 eV, against a bar of 0.35 and 1.42 for predicting no change", "least_change_taken_as_resolved": "0.95 eV"}}}, "known_limit": "Our DFT code often warns that a k-mesh, which is shifted off Γ, lacks the crystal's symmetry. For 107 bulk crystals with that warning, the HSE06 gaps were within 0.1 eV of VASP's. Its effect on the slabs is untested.", "warnings": ["Spin–orbit coupling may close or invert GeTe's gap, which these edges don't allow for, so they may be out by a few tenths of an eV.", "Nothing tests how far the two crystals would react in time, or whether this interface could be grown. Other faces, endings or oxygen contents can give very different values."], "caution": "Some of these results are doubtful; see the notes after them.", "substrate": {"formula": "GeTe", "space_group": "Fm-3m", "lattice_lengths_A": [5.945, 5.945, 5.945], "face": "(100)", "cells_in_the_ending": 1, "outer_planes_before_relaxing": "GeTe, GeTe at 3.0 Å", "on_the_relaxed_bare_face": "each element's outermost atom lies at a depth of 0.0 Å for Te and 0.2 Å for Ge", "hse06_gap_eV": 0.28, "r2scan_rvv10_gap_without_spin_orbit_coupling_eV": 0.12, "spin_orbit_coupling_included": true, "bare_ionisation_energy_eV": 4.28, "bare_electron_affinity_eV": 4.0}, "film": {"formula": "PbTiO3", "space_group": "P4mm", "lattice_lengths_A": [3.895, 3.895, 4.133], "face": "(210)", "cells_in_the_ending": 1, "outer_planes_before_relaxing": "TiO₂, PbO at 0.9 Å, TiO₂ at 1.7 Å, PbO at 2.6 Å", "on_the_relaxed_bare_face": "each element's outermost atom lies at a depth of 0.0 Å for O, 0.4 Å for Ti and 1.1 Å for Pb", "note": "The lattice lengths are the unstrained crystal's, and the bare levels the strained film's.", "hse06_gap_eV": 2.86, "r2scan_rvv10_gap_without_spin_orbit_coupling_eV": 2.0, "spin_orbit_coupling_included": true, "bare_ionisation_energy_eV": 5.87, "bare_electron_affinity_eV": 3.02}, "fit": "1 cell of PbTiO₃(210) on 2 of GeTe(100), with [001] along [011], in 35.3 Å² and 87 atoms; the film is strained by +1.7% and −3.5% in the plane and +0.9% along its normal", "values": {"valence_offset_eV": -2.51, "conduction_offset_eV": 0.06, "work_of_separation_J_per_m2": 0.85, "shortest_distance_across_A": 1.86, "interface_dipole_eV": -0.92, "alignment": "between types I and II, as the two conduction edges are nearly level"}, "standard_errors": {"valence_offset_eV": 0.2, "conduction_offset_eV": 0.2, "interface_dipole_eV": 0.2}, "definitions": {"valence_offset_eV": "The film's valence edge less the substrate's.", "conduction_offset_eV": "The film's conduction edge less the substrate's.", "work_of_separation_J_per_m2": "The energy to part the interface into two relaxed slabs, with the film still strained.", "shortest_distance_across_A": "The shortest distance between an atom of the substrate and one of the film.", "interface_dipole_eV": "How far joining raises the film's levels against the substrate's, from where a common vacuum level puts them.", "standard_errors": "Rough allowances for tied endings, a field in a slab, charge in r²SCAN's bands or a semimetal's gap on the k-mesh. They aren't statistical, and leave out the method's own error."}, "search": ["the learned potential PET-MAD, with D3's dispersion, relaxed 32 placings of 2 pairs of endings, and has a work of separation of 0.85 J/m² for this one", "GeTe ends, before relaxing and in one cell of its face, in GeTe, GeTe at 3.0 Å", "PbTiO₃ ends, before relaxing and in one cell of its face, in TiO₂, PbO at 0.9 Å, TiO₂ at 1.7 Å, PbO at 2.6 Å"], "other_endings": ["in the same DFT with PbTiO₃ ending in PbO, TiO₂ at 0.9 Å, PbO at 1.7 Å, TiO₂ at 2.6 Å, which ranks 0.05 J/m² behind: valence offset −2.45 eV, conduction offset +0.13 eV, dipole −0.67 eV and work of separation 0.80 J/m², with a bare ionisation energy of 6.05 eV for PbTiO₃ and O–Ge nearest across (its joined cell's furthest atom, of O, moved 0.46 Å; less sure, for charge in r²SCAN's own bands)"], "bonding": "shortest distance across 1.86 Å (O–Ge, the film's atom first); contacts within 1.17 times their covalent radii and 0.7 Å of both atoms' shortest: O–Ge 2.8 per nm² at 1.86 Å, Ti–Ge 2.8 per nm² at 2.73 Å", "structure": {"cell_A": [[4.204, 0.0, 0.0], [0.0, 8.407, 0.0], [0.0, 0.0, 56.0]], "symbols": "Ge Te Ge Te Ge Te Ge Te Ge Te Ge Te Ge Te Ge Te Ge Te Ge Te Ge Te Ge Te Ge Te Ge Te Ge Te Ge Te Pb O Ti O O Pb O Ti O O Pb O Ti O O Pb O Ti O O Pb O Ti O O Pb O Ti O O Pb O Ti O O Pb O Ti O O Pb O Ti O O Pb O Ti O O Pb O Ti O O", "substrate_atoms": 32, "positions_from_the_learned_potential_A": [[2.1, 2.27, 7.35], [0.0, 8.29, 7.18], [4.2, 0.09, 10.02], [2.1, 2.0, 10.13], [2.1, 2.1, 13.16], [0.0, 0.0, 13.16], [0.0, 0.0, 16.13], [2.1, 2.1, 16.13], [2.1, 2.1, 19.1], [0.0, 0.0, 19.1], [0.0, 0.0, 22.07], [2.1, 2.1, 22.07], [2.21, 2.19, 25.2], [4.11, 0.02, 25.22], [0.42, 8.38, 27.89], [2.09, 2.14, 28.02], [2.1, 6.47, 7.35], [0.0, 4.08, 7.18], [4.2, 4.3, 10.02], [2.1, 6.2, 10.13], [2.1, 6.31, 13.16], [0.0, 4.2, 13.16], [0.0, 4.2, 16.13], [2.1, 6.31, 16.13], [2.1, 6.31, 19.1], [0.0, 4.2, 19.1], [0.0, 4.2, 22.07], [2.1, 6.31, 22.07], [2.21, 6.22, 25.09], [4.15, 4.22, 25.0], [0.08, 4.18, 28.5], [2.09, 6.25, 27.94], [1.72, 5.9, 48.42], [4.11, 1.31, 48.82], [3.74, 0.07, 47.64], [1.93, 8.19, 47.75], [4.12, 4.13, 47.78], [1.43, 2.44, 47.59], [4.09, 6.63, 47.29], [3.82, 4.95, 46.18], [1.99, 5.15, 46.23], [4.11, 0.88, 46.03], [1.58, 7.61, 45.06], [4.13, 3.44, 45.13], [3.76, 1.78, 44.31], [2.0, 1.74, 44.27], [4.13, 6.0, 44.36], [1.55, 4.27, 43.45], [4.15, 0.07, 43.45], [3.79, 6.8, 42.57], [2.0, 6.8, 42.57], [4.12, 2.6, 42.57], [1.55, 0.91, 41.69], [4.15, 5.12, 41.69], [3.79, 3.44, 40.81], [2.0, 3.44, 40.81], [4.12, 7.64, 40.81], [1.55, 5.96, 39.93], [4.15, 1.76, 39.93], [3.79, 0.07, 39.06], [2.0, 0.07, 39.05], [4.12, 4.28, 39.06], [1.55, 2.59, 38.18], [4.15, 6.8, 38.17], [3.79, 5.12, 37.3], [2.0, 5.12, 37.3], [4.12, 0.91, 37.3], [1.55, 7.64, 36.42], [4.15, 3.44, 36.42], [3.79, 1.75, 35.54], [2.0, 1.76, 35.54], [4.12, 5.96, 35.54], [1.54, 4.27, 34.69], [4.16, 0.08, 34.63], [3.79, 6.8, 33.81], [2.02, 6.8, 33.76], [4.14, 2.6, 33.79], [1.58, 1.04, 32.93], [4.19, 5.13, 32.94], [3.79, 3.49, 32.0], [2.03, 3.49, 32.11], [4.09, 7.53, 31.94], [1.67, 5.92, 31.26], [4.09, 1.79, 31.19], [3.72, 0.2, 30.47], [1.97, 0.03, 30.43], [4.15, 4.44, 30.33]], "relaxed_positions_A": [[2.1, 2.27, 7.35], [0.0, 8.29, 7.18], [4.2, 0.09, 10.02], [2.1, 2.0, 10.13], [2.1, 2.1, 13.16], [0.0, 0.0, 13.16], [0.0, 0.0, 16.13], [2.1, 2.1, 16.13], [2.1, 2.1, 19.1], [0.0, 0.0, 19.1], [0.0, 0.0, 22.07], [2.1, 2.1, 22.07], [2.23, 2.17, 25.19], [4.17, 0.0, 25.25], [0.49, 8.37, 27.9], [2.14, 2.14, 28.03], [2.1, 6.47, 7.35], [0.0, 4.08, 7.18], [4.2, 4.3, 10.02], [2.1, 6.2, 10.13], [2.1, 6.31, 13.16], [0.0, 4.2, 13.16], [0.0, 4.2, 16.13], [2.1, 6.31, 16.13], [2.1, 6.31, 19.1], [0.0, 4.2, 19.1], [0.0, 4.2, 22.07], [2.1, 6.31, 22.07], [2.21, 6.2, 25.05], [4.19, 4.2, 24.97], [0.09, 4.17, 28.5], [2.13, 6.21, 27.92], [1.75, 5.91, 48.41], [4.14, 1.32, 48.81], [3.76, 0.07, 47.63], [1.96, 8.2, 47.74], [4.15, 4.14, 47.78], [1.46, 2.45, 47.59], [4.12, 6.63, 47.29], [3.85, 4.96, 46.17], [2.02, 5.16, 46.22], [4.13, 0.89, 46.03], [1.61, 7.62, 45.06], [4.16, 3.45, 45.12], [3.79, 1.79, 44.31], [2.03, 1.74, 44.27], [4.16, 6.01, 44.36], [1.58, 4.28, 43.44], [4.18, 0.08, 43.44], [3.81, 6.8, 42.57], [2.03, 6.81, 42.56], [4.15, 2.6, 42.57], [1.58, 0.92, 41.69], [4.18, 5.12, 41.69], [3.81, 3.44, 40.81], [2.03, 3.44, 40.81], [4.15, 7.65, 40.81], [1.58, 5.96, 39.93], [4.18, 1.76, 39.93], [3.81, 0.08, 39.05], [2.03, 0.08, 39.05], [4.15, 4.28, 39.05], [1.58, 2.6, 38.17], [4.18, 6.81, 38.17], [3.81, 5.12, 37.29], [2.03, 5.12, 37.29], [4.15, 0.92, 37.29], [1.58, 7.64, 36.41], [4.18, 3.44, 36.41], [3.81, 1.76, 35.53], [2.03, 1.76, 35.53], [4.15, 5.96, 35.53], [1.59, 4.26, 34.66], [4.17, 0.08, 34.62], [3.82, 6.79, 33.8], [2.04, 6.81, 33.76], [4.16, 2.61, 33.81], [1.62, 1.02, 32.91], [4.2, 5.12, 32.96], [3.82, 3.49, 32.01], [2.05, 3.48, 32.12], [4.1, 7.5, 31.91], [1.71, 5.93, 31.22], [4.1, 1.76, 31.24], [3.74, 0.2, 30.45], [1.99, 0.02, 30.44], [4.16, 4.42, 30.35]], "largest_force_eV_per_A": 0.012}, "notes_on_the_results": {"warnings": ["In r²SCAN's narrower gaps the two crystals' bands overlap, so charge that passes between them may make the offsets too small."]}, "run_times": ["structure search with the learned potential PET-MAD and D3 (87 atoms): 240 s on 16 vCPUs (AMD EPYC).", "r²SCAN+rVV10 potentials and edges of a bulk crystal in our DFT code, 2 runs (2 to 5 atoms): 3 to 4 s each on 16 vCPUs (AMD EPYC).", "HSE06 band edges of a bulk crystal in our DFT code, 2 runs (2 to 5 atoms): 5 to 10 s each on 16 vCPUs (AMD EPYC).", "r²SCAN+rVV10 relaxation of a slab in our DFT code, 5 runs (32 to 87 atoms): 31 to 252 s each on 16 vCPUs (AMD EPYC).", "r²SCAN+rVV10 single point of a slab in our DFT code, 5 runs (32 to 87 atoms): 28 to 233 s each on 16 vCPUs (AMD EPYC)."]}